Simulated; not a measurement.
{"property": "ideal shear strength", "host": "PtAl2", "host_structure": "fluorite-type", "load": "shear on (0 0 1) along [1 0 0]", "series": ["Ideal strengths of fluorite-type PtAl2", "The ideal strength of fluorite-type crystals in shear on (0 0 1) along [1 0 0]"], "definition": "The crystal's (0 0 1) planes, whose normal is z, are sheared evenly towards [1 0 0], which is x, with its atoms and the other five stresses relaxed. The ideal strength is the first peak of the true stress against the engineering strain, along a path that keeps the cell's periodicity and the symmetry that the load leaves. It is an upper bound for a crystal with no defects, and real ones usually fail far below it.", "method": "r²SCAN, PBEsol and RPBE each relaxed the crystal and followed its own path, in VASP 6.6.1 (a patched build), in a cell of 3 atoms with 2,744 k-points and Methfessel–Paxton smearing of 0.2 eV. All values are from plane waves to 600 eV and the PAW datasets Pt_sv_GW and Al. Stresses were corrected for the basis's Pulay stress. An optimiser of ours relaxed whatever the load's symmetry leaves free, until what was left should change the stress by about 1% or 0.02 GPa, though a point, even the peak, can be some 6% high where the crystal is about to give way. The highest point was then nudged, within that symmetry, and relaxed again more tightly. A fall of under 2% or 0.12 GPa isn't counted as a peak. The peak is the highest calculated point, so its strain can be off by half a step, and its stress can be about 2% low. The runs had no spin, and at the highest stress a start from parallel moments found no lower state. r²SCAN's path was tested near its highest stress, and further back if it was unstable there. The test took the phonons by finite displacements (Phonopy), at the 8 wavevectors of a supercell of 24 atoms with 160 k-points, and long waves in every direction from the elastic constants under that stress. It misses instabilities at other wavevectors, and any that has healed by that strain. Wavevectors are in the conventional cell's reciprocal vectors. There is no spin–orbit coupling, zero-point motion or temperature.", "known_errors": "On the cases calculated so far, the main method missed its check against published measurements, most of them taken from abstracts or at second hand: a crystal's lowest limit in shear differed from the stress at an indenter's first pop-in by 38% (1.9 GPa) at the median of 22 crystals, and was the higher in 12, and the order was right in 83% of the pairs whose measurements differ by over 30%. In a sample of cases, a finer k-mesh with less smearing moved most peaks by under 1%, but several metals' by up to 7%. Where a curve pauses, the mesh can also decide whether that pause counts as the first peak, and so change the value severalfold. Single points in a second code, our DFT code, on the same structures gave most peak stresses within 2%, and all over 1 GPa within 6%. A metal's first slope is less certain than its peak. ", "peak_stress_GPa": {"r2SCAN": 3.46, "PBEsol": 3.15, "RPBE": 2.97}, "agreement": "The methods span 0.49 GPa, or 15% of their mean size.", "strain_at_the_peak_percent": {"r2SCAN": 9.6, "PBEsol": 9.6, "RPBE": 9.6}, "how_the_path_ends": {"r2SCAN, PBEsol and RPBE": "The stress passes through a smooth peak."}, "earlier_instability": "In r²SCAN the path becomes unstable at about 8.5% strain and 3.22 GPa, which is 93% of its highest stress, by a soft phonon at q = (0.5, 0.5, -0.5). Beyond that the crystal would leave this path. It may fail there, or turn into a less symmetric form that carries more, which wasn't followed.", "peak_stress_over_modulus_under_this_load_r2SCAN": 0.069, "unstrained_crystal": {"space_group": "Fm-3m (225)", "conventional_cell_to_which_the_indices_refer": {"r2SCAN": {"a_ang": 5.899}, "PBEsol": {"a_ang": 5.896}, "RPBE": {"a_ang": 5.977}}, "modulus_under_this_load_from_the_elastic_constants_r2SCAN_GPa": 50, "the_same_from_a_parabola_through_the_path's_first_three_points_r2SCAN_GPa": 53, "structure_r2SCAN": {"cell_ang": [[0.0, 2.949, 2.949], [2.949, 0.0, 2.949], [2.949, 2.949, 0.0]], "atoms_ang": ["Pt 0.000 0.000 0.000", "Al 1.475 1.475 1.475", "Al 4.424 4.424 4.424"]}}, "path_r2SCAN": {"columns": ["strain_percent", "stress_GPa", "energy_meV_per_atom", "volume_change_percent", "strain_along_z_percent", "the_Al–Al_bond_that_stretches_most_ang"], "rows": ["0.0 | 0.0 | 0.0 | 0.0 | 0.0 | 2.949", "1.4 | 0.72 | 0.5 | 0.0 | 0.0 | 2.975", "3.5 | 1.73 | 3.3 | 0.0 | -0.1 | 3.021", "7.0 | 2.83 | 12.2 | -0.1 | -0.6 | 3.128", "8.8 | 3.29 | 18.1 | -0.2 | -1.1 | 3.192", "9.6 | 3.46 | 21.4 | -0.3 | -1.4 | 3.227", "10.5 | 3.41 | 24.8 | -0.4 | -1.7 | 3.269", "14.0 | 1.83 | 36.3 | -1.1 | -4.1 | 3.481"]}, "tests_of_stability_r2SCAN": {"columns": ["strain_percent", "lowest_phonon", "stiffness_of_the_softest_long_wave_GPa"], "rows": ["7.0 | 1.23 THz at q = (0.5, 0.5, -0.5) | 11.7", "8.8 | 0.53i THz at q = (0.5, 0.5, -0.5) | 11.0", "9.6 | 1.17i THz at q = (0.5, 0.5, -0.5) | 4.8"]}, "path_PBEsol_strain_percent_and_stress_GPa": "0.0 0.0; 1.4 0.68; 3.5 1.62; 7.0 2.61; 8.8 3.02; 9.6 3.15; 10.5 3.08; 14.0 1.46", "path_RPBE_strain_percent_and_stress_GPa": "0.0 0.0; 1.4 0.64; 3.5 1.5; 7.0 2.43; 8.8 2.85; 9.6 2.97; 10.5 2.93; 14.0 1.61", "at_the_highest_stress_r2SCAN": {"space_group": "C2/m (12)", "stresses_xx_yy_zz_yz_xz_xy_GPa_tension_positive": [0.0, 0.0, -0.01, 0.0, 3.46, 0.0], "bonds_in_the_cell_with_their_lengths_unstrained_and_here_ang": ["1 Al–Al: 2.95 to 3.23", "4 Pt–Al: 2.55 to 2.58", "4 Pt–Al: 2.55 to 2.54", "2 Al–Al: 2.95 to 2.93", "2 Al–Al: 2.95 to 2.91", "1 Al–Al: 2.95 to 2.84"], "structure": {"cell_ang": [[0.284, 3.034, 2.91], [3.183, 0.0, 2.91], [2.899, 3.034, 0.0]], "atoms_ang": ["Pt 0.000 0.000 0.000", "Al 1.591 1.421 1.455", "Al 4.774 4.647 4.364"]}}, "run_times": ["r²SCAN relaxation of the crystal, in VASP (3 atoms): 270 s on 16 vCPUs (AMD EPYC).", "r²SCAN relaxations along the path, in VASP, 2 runs (3 atoms): 1,246 to 1,293 s each on 16 vCPUs (AMD EPYC).", "r²SCAN single point at the peak, and a trial of moments, in VASP (3 atoms): 653 s on 16 vCPUs (AMD EPYC).", "r²SCAN phonons and stiffness of the unstrained crystal, in VASP (24 atoms): 1,418 s on 32 vCPUs (AMD EPYC).", "r²SCAN phonons and stiffness of the strained crystal, in VASP, 3 runs (24 atoms): 3,527 to 4,896 s each on 32 vCPUs (AMD EPYC).", "PBEsol relaxation of the crystal, in VASP (3 atoms): 20 s on 16 vCPUs (Intel Xeon).", "PBEsol relaxations along the path, in VASP (3 atoms): 828 s on 16 vCPUs (AMD EPYC).", "RPBE relaxation of the crystal, in VASP (3 atoms): 33 s on 16 vCPUs (AMD EPYC).", "RPBE relaxations along the path, in VASP (3 atoms): 705 s on 16 vCPUs (AMD EPYC)."]}